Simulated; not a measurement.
{"property": "nucleation of a metal on a surface: a small cluster, flat against heaped", "metal": "Al", "atoms": 5, "substrate": "Ir(111)", "series": ["Al clusters on Ir(111), by the number of atoms", "Clusters of 5 atoms on Ir(111), by the metal", "Clusters of 5 Al atoms, by the substrate"], "slab": "The slab was cut from the bulk crystal, and its lowest 32 atoms are held. Its cell has 64 atoms.", "method": "Plane-wave PAW DFT, with a dipole correction, a 3×3 k-mesh and 0.15 eV of Gaussian smearing, from which the energies are extrapolated to none. r²SCAN+rVV10 (cutoff 570 eV) chose the structures. RPBE (420 eV) and PBEsol (420 eV) relaxed those again wherever they give a value, with no wider search. Each of these has its own lattice constant. In the DFT code each final energy had a search for lower electronic states with collinear spins, which doesn't try every magnetic order. There is no spin–orbit, zero-point or thermal term, and no vibrations were calculated. The free atom is in each method's lowest state, which needn't be the real atom's.", "search": "The learned potentials PET-MAD-S v1.6.0 and PET-OMat-S v1.0.0 (with D3) relaxed 200 random, grown and altered starts, and any that split or came within 4.3 Å of its periodic image was dropped. r²SCAN+rVV10 at 450 eV on a 2×2 k-mesh shifted off Γ began to relax 13 of their low structures, and went on with 4, of which 2 had the full settings. A potential also chose some of the relaxations' steps, but every structure here ends on DFT's own forces (at most 0.06 eV/Å, or 0.08 in the other relaxed methods).", "definitions": "A cluster is heaped if an atom sits on top of others, or stands over 1.2 Å above one and clearly further from the slab, so an upright one counts. Any other is called flat, and can be tilted, puckered or even three-dimensional. Either may be a saddle. One under which a bond of the slab has parted counts apart, as reacted. Reactions, alloying and defects weren't searched for. But for their difference, the energies are of the lower of flat and heaped, and a positive binding is a gain.", "known_errors": "This method missed our own marks against measurements. In r²SCAN+rVV10, dimers' binding on metals had a median error of 47% (0.09 eV; always guessing the measured median gives 34%), too strong in 6 of 14, with the right sign in 10 of 11 changes over 0.1 eV. Lone atoms' binding, nearly all on metals, had a median error of 26% (0.53 eV; always guessing the measured median gives 15%), too strong in 21 of 26, with the right sign in 48 of 62 changes over 0.1 eV. Whether the flat cluster of six is the lower gave the observed wetting in 50 of 59 pairs, and wrongly said 'wets' in 9 and 'does not wet' in 0, while guessing that metals alone are wetted gets 50. No nitride, silica or passivated face was among these. A search of twice the effort from another seed, on 25 random pairs of this sort, ended over 0.1 eV lower for 8 of 129 structures and as much higher for 1 (by at most 1.2 eV, or 11% of that one's binding against free atoms). It found 6 forms that the first hadn't, and missed 3. With a denser mesh (and a metal one layer thicker) or a wider sheet, the binding per atom of 12 clusters of four against free atoms moved by at most 0.09 eV (2%). Heaped less flat moved by at most 0.11 eV (10% of its mean size), but for one case whose new search missed the lowest heap, by 2.0 eV.", "doubts": ["Some of these results are doubtful; see the notes after them."], "energies_eV": {"heaped less flat, for the whole cluster (positive if flat is lower)": {"r²SCAN+rVV10": 1.68, "RPBE": 1.34, "PBEsol": 1.6}, "binding per atom, against lone adatoms": {"r²SCAN+rVV10": 0.17, "RPBE": 0.18, "PBEsol": 0.18}, "binding of the last atom, against a lone adatom": {"r²SCAN+rVV10": 0.23, "RPBE": 0.26, "PBEsol": 0.28}, "energy per atom over the bulk metal": {"r²SCAN+rVV10": -1.19, "RPBE": -0.96, "PBEsol": -1.08}, "binding per atom, against free atoms": {"r²SCAN+rVV10": 4.93, "RPBE": 4.12, "PBEsol": 4.89}, "binding against two clusters, of 3 and 2 atoms": {"r²SCAN+rVV10": 0.28, "RPBE": 0.3, "PBEsol": 0.32}}, "agreement_on_the_sign": {"heaped less flat, for the whole cluster (positive if flat is lower)": "all 3 methods agree", "binding per atom, against lone adatoms": "all 3 methods agree"}, "structures_in_r²SCAN+rVV10": {"surface_cell_ang": [[10.84, 0.0], [5.42, 9.39]], "flat": {"shape": "planar", "raised_atoms": 0, "distances_between_neighbours_ang": [2.75, 2.75, 2.79, 2.79, 2.84, 2.86, 2.86], "each_atom's_nearest_in_the_slab_ang": ["Ir 2.45, Ir 2.50, Ir 2.51", "Ir 2.47, Ir 2.50, Ir 2.57", "Ir 2.52, Ir 2.52, Ir 2.58", "Ir 2.45, Ir 2.50, Ir 2.51", "Ir 2.46, Ir 2.50, Ir 2.57"], "heights_over_the_clean_slab's_highest_atom_but_H_ang": [1.97, 2.0, 2.04, 1.97, 2.0], "largest_move_of_a_slab_atom_but_H_ang": 0.1, "bader_charge_e": 6.74, "atoms'_Hirshfeld_moments_muB": [0.0, 0.0, 0.0, 0.0, 0.0], "moment_of_the_cell_muB": 0.0, "work_function_eV": 4.52, "binding_within_the_cluster_lifted_off_and_frozen_eV": 8.67, "binding_of_that_frozen_cluster_to_the_slab_eV": 16.0, "distance_to_its_periodic_image_ang": 5.4, "atoms_from_its_middle_ang": ["Al 2.21 1.89 -0.03", "Al -1.99 -0.49 0.00", "Al 0.88 -0.51 0.04", "Al -0.53 -2.86 -0.02", "Al -0.57 1.97 0.00"], "nearest_slab_atoms_ang": ["Ir 3.58 2.67 -1.91", "Ir -0.52 -4.44 -1.91", "Ir -1.92 2.69 -1.92", "Ir -3.29 0.32 -1.92", "Ir -1.94 -2.07 -1.93", "Ir 0.82 2.71 -1.94", "Ir 0.89 -2.07 -1.93", "Ir 2.23 0.26 -1.93", "Ir -0.53 0.31 -1.96"]}, "heaped": {"shape": "three-dimensional", "raised_atoms": 1, "distances_between_neighbours_ang": [2.52, 2.53, 2.64, 2.8, 2.8, 3.21, 3.23, 3.23], "each_atom's_nearest_in_the_slab_ang": ["Ir 2.39, Ir 2.47, Ir 2.69", "Ir 2.47, Ir 2.47, Ir 2.52", "Ir 2.39, Ir 2.47, Ir 2.69", "Ir 3.44", "Ir 2.47, Ir 2.47, Ir 2.51"], "heights_over_the_clean_slab's_highest_atom_but_H_ang": [1.98, 1.99, 1.98, 3.63, 1.95], "largest_move_of_a_slab_atom_but_H_ang": 0.2, "atoms'_Hirshfeld_moments_muB": [0.0, 0.0, 0.0, 0.0, 0.0], "moment_of_the_cell_muB": 0.0, "work_function_eV": 4.4, "binding_within_the_cluster_lifted_off_and_frozen_eV": 8.67, "binding_of_that_frozen_cluster_to_the_slab_eV": 14.32, "distance_to_its_periodic_image_ang": 7.1, "atoms_from_its_middle_ang": ["Al 1.10 -1.46 -0.32", "Al -2.11 -1.22 -0.32", "Al -0.71 1.69 -0.33", "Al -0.32 -0.19 1.32", "Al 2.04 1.18 -0.36"], "nearest_slab_atoms_ang": ["Ir -2.02 2.05 -2.29", "Ir 0.76 -2.78 -2.29", "Ir 0.76 2.07 -2.27", "Ir 2.18 -0.38 -2.27", "Ir -1.96 -2.75 -2.25", "Ir -3.36 -0.32 -2.25", "Ir 3.50 2.02 -2.21", "Ir -0.57 -0.33 -2.11", "Ir -0.60 4.38 -2.30", "Ir 3.49 -2.71 -2.30"]}}, "lone_adatom": {"binding_against_the_free_atom_eV": {"r²SCAN+rVV10": 4.77, "RPBE": 3.94, "PBEsol": 4.71}, "in_r²SCAN+rVV10": {"each_atom's_nearest_in_the_slab_ang": ["Ir 2.43, Ir 2.43, Ir 2.43"], "heights_over_the_clean_slab's_highest_atom_but_H_ang": [1.83], "largest_move_of_a_slab_atom_but_H_ang": 0.1, "bader_charge_e": 1.48, "atoms'_Hirshfeld_moments_muB": [0.0], "moment_of_the_cell_muB": 0.0, "work_function_eV": 5.05}}, "free_atom's_unpaired_electrons": {"r²SCAN+rVV10": 1.0, "RPBE": 1.0, "PBEsol": 1.0}, "bulk_metal_cohesive_energy_eV": {"r²SCAN+rVV10": 3.74, "RPBE": 3.16, "PBEsol": 3.81}, "clean_slab_in_r²SCAN+rVV10": {"work_function_eV": 5.57}, "other_runs": "Those of the lone adatom, the clean slab and the other references are in this pair's record of two atoms, and each smaller cluster's in its own.", "notes_on_the_results": {"doubts": ["With 5 Al a learned potential gave a lower structure that came too near its periodic image, such as an endless chain, so a larger cell may hold a lower and longer shape."]}, "run_times": ["search for a cluster's structures on the learned potential PET-MAD-S v1.6.0 (69 atoms): 286 s on 8 vCPUs (Intel Xeon).", "search for a cluster's structures on the learned potential PET-OMat-S v1.0.0 (69 atoms): 206 s on 8 vCPUs (Intel Xeon).", "r²SCAN+rVV10 points of a first look at a cluster (first steps chosen on PET-MAD-S v1.6.0, corrected to them), in the DFT code, 6 runs (69 atoms): 63 to 172 s each on 8 vCPUs (AMD EPYC, AMD EPYC 9755, Intel Xeon).", "r²SCAN+rVV10 points of a first look at a cluster (first steps chosen on PET-OMat-S v1.0.0, corrected to them), in the DFT code, 7 runs (69 atoms): 61 to 255 s each on 8 vCPUs (AMD EPYC, AMD EPYC 9755, Intel Xeon).", "r²SCAN+rVV10 points that relax a cluster, with the search for lower states (first steps chosen on PET-MAD-S v1.6.0, corrected to them), in the DFT code, 2 runs (69 atoms): 1,355 to 1,413 s each on 16 vCPUs (Intel Xeon, Intel Xeon 6975P-C).", "RPBE points that relax a cluster, with the search for lower states (first steps chosen on PET-MAD-S v1.6.0, corrected to them), in the DFT code, 2 runs (69 atoms): 268 to 355 s each on 16 vCPUs (AMD EPYC).", "PBEsol points that relax a cluster, with the search for lower states (first steps chosen on PET-MAD-S v1.6.0, corrected to them), in the DFT code, 2 runs (69 atoms): 246 to 351 s each on 16 vCPUs (AMD EPYC, Intel Xeon 6975P-C).", "r²SCAN+rVV10 single points of a cluster lifted off its slab, with the search for lower states, in the DFT code, 2 runs (5 atoms): 102 to 334 s each on 8 vCPUs (AMD EPYC 9755, Intel Xeon)."]}